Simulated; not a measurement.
{"series": "Paramagnetic pairs with an interstitial H in anatase TiO₂, at the charge +1", "what_changes": "its partner (a small v is a vacancy)", "about": "These values are gathered from the members' own records, and the series may have further members that aren't given here. A pair of members is compared in the methods that have both. The methods disagree on it if two put it in opposite orders, each by more than any stated margin, and it's otherwise too close to tell if one is within that margin. Signs are counted likewise. A percentage is null where the mean size is within the margin. Agreement between methods doesn't show that they're right.", "quantities": [{"quantity": "the principal hyperfine coupling of ¹⁷O, for the shell and along the axis where it's largest in HSE06, in MHz", "methods_and_checks": ["These are calculated by DFT in VASP, in HSE06, a dielectric-dependent PBE0, r²SCAN and PBEsol, all at HSE06's static structure, with no spin–orbit coupling. Even in the hybrids, a small isotropic part can be off by tens of per cent or more for that reason, as each record's tests on radicals show. Each cell has one k-point. For the same spin density a coupling goes as 1/S. Against measured couplings, HSE06's median error in size was 7% for nuclei other than transition-metal guests' own, which passed our check, and 39% for those, which missed it: d³ and d⁵ ions were too small, and the d⁷ and d⁸ ions of Co, Ni and Cu too large."], "members": [{"member": "Al_Ti, S = 1/2", "note": "perhaps not the lowest state", "HSE06": -312.0, "DD-PBE0": -294.0, "r²SCAN": -344.0, "PBEsol": -227.0}, {"member": "N_O, S = 1/2", "note": "never the lowest charge", "HSE06": -32.4, "DD-PBE0": -32.3, "r²SCAN": -35.6, "PBEsol": -32.4}, {"member": "Y_Ti, S = 1/2", "note": "perhaps not the lowest state", "HSE06": -310.0, "DD-PBE0": -294.0, "r²SCAN": -346.0, "PBEsol": -233.0}], "agreement": {"margin": 1.0, "all methods": {"on_each_member's_sign": {"agree": 3, "disagree": 0}, "on_each_pair's_order": {"agree": 2, "disagree": 1}}, "DD-PBE0 against HSE06": {"on_each_member's_sign": {"agree": 3, "disagree": 0}, "on_each_pair's_order": {"agree": 2, "disagree": 0, "too_close_to_tell": 1}, "mean_difference": 11.4, "mean_absolute_difference_as_percent_of_the_mean_size": 5.2, "mean_absolute_difference_in_changes_between_members_as_percent_of_their_mean_size": 6.4}, "r²SCAN against HSE06": {"on_each_member's_sign": {"agree": 3, "disagree": 0}, "on_each_pair's_order": {"agree": 2, "disagree": 1}, "mean_difference": -23.7, "mean_absolute_difference_as_percent_of_the_mean_size": 10.9, "mean_absolute_difference_in_changes_between_members_as_percent_of_their_mean_size": 11.7}, "PBEsol against HSE06": {"on_each_member's_sign": {"agree": 3, "disagree": 0}, "on_each_pair's_order": {"agree": 2, "disagree": 1}, "mean_difference": 54.0, "mean_absolute_difference_as_percent_of_the_mean_size": 24.8, "mean_absolute_difference_in_changes_between_members_as_percent_of_their_mean_size": 30.4}}}, {"quantity": "the principal hyperfine coupling of ⁴⁷Ti, for the shell and along the axis where it's largest in HSE06, in MHz", "methods_and_checks": ["These are calculated by DFT in VASP, in HSE06, a dielectric-dependent PBE0, r²SCAN and PBEsol, all at HSE06's static structure, with no spin–orbit coupling. Even in the hybrids, a small isotropic part can be off by tens of per cent or more for that reason, as each record's tests on radicals show. Each cell has one k-point. For the same spin density a coupling goes as 1/S. Against measured couplings, HSE06's median error in size was 7% for nuclei other than transition-metal guests' own, which passed our check, and 39% for those, which missed it: d³ and d⁵ ions were too small, and the d⁷ and d⁸ ions of Co, Ni and Cu too large."], "members": [{"member": "Al_Ti, S = 1/2", "note": "perhaps not the lowest state", "HSE06": 3.48, "DD-PBE0": 3.18, "r²SCAN": 5.2, "PBEsol": 2.86}, {"member": "N_O, S = 1/2", "note": "never the lowest charge", "HSE06": 3.5, "DD-PBE0": 3.07, "r²SCAN": 5.49, "PBEsol": 2.18}, {"member": "Y_Ti, S = 1/2", "note": "perhaps not the lowest state", "HSE06": 3.05, "DD-PBE0": 2.81, "r²SCAN": 4.36, "PBEsol": 2.57}], "agreement": {"margin": 1.0, "all methods": {"on_each_member's_sign": {"agree": 3, "disagree": 0}, "on_each_pair's_order": {"agree": 0, "disagree": 0, "too_close_to_tell": 3}}, "DD-PBE0 against HSE06": {"on_each_member's_sign": {"agree": 3, "disagree": 0}, "on_each_pair's_order": {"agree": 0, "disagree": 0, "too_close_to_tell": 3}, "mean_difference": -0.323, "mean_absolute_difference_as_percent_of_the_mean_size": 9.7, "mean_absolute_difference_in_changes_between_members_as_percent_of_their_mean_size": null}, "r²SCAN against HSE06": {"on_each_member's_sign": {"agree": 3, "disagree": 0}, "on_each_pair's_order": {"agree": 0, "disagree": 0, "too_close_to_tell": 3}, "mean_difference": 1.67, "mean_absolute_difference_as_percent_of_the_mean_size": 50.0, "mean_absolute_difference_in_changes_between_members_as_percent_of_their_mean_size": null}, "PBEsol against HSE06": {"on_each_member's_sign": {"agree": 3, "disagree": 0}, "on_each_pair's_order": {"agree": 0, "disagree": 0, "too_close_to_tell": 3}, "mean_difference": -0.807, "mean_absolute_difference_as_percent_of_the_mean_size": 24.1, "mean_absolute_difference_in_changes_between_members_as_percent_of_their_mean_size": null}}}]}